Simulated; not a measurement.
{"series": "Core-level shifts of the host's atoms around a guest on a site of Ga next to Zn on a site of Ga in wurtzite GaN", "what_changes": "the guest and the charge, and with them at times the shape or the kind of site", "about": "These values are gathered from the members' own records, and the series may have further members that aren't given here. A pair of members is compared in the methods that have both. The methods disagree on it if two put it in opposite orders, each by more than any stated margin, and it's otherwise too close to tell if one is within that margin. Signs are counted likewise. A percentage is null where the mean size is within the margin. Agreement between methods doesn't show that they're right.", "quantities": [{"quantity": "the N 1s shift of any N that is bonded to H, or else of the defect's own N, or else of the one whose bonds it changes most, or if our count of bonds finds none, of the one within 5.5 Å that has the largest initial-state shift, against its own site in the perfect crystal (or, if it's on none, the mean of the sites), in eV", "methods_and_checks": ["Each is a ΔSCF shift in VASP, with a whole core hole, on r²SCAN's structure in a cell of 156 sites, and is positive for a higher binding energy. A small v is a vacancy. This method missed its lab check: r²SCAN's shifts of hosts' atoms were a mean 56% off those measured for the same bonds at surfaces, at interfaces and in films, mostly too large at charged defects and too small at neutral ones, and its shifts of guests were 89% off. That of Si–H in silicon had the wrong sign, and no metal's line was checked."], "members": [{"member": "Al_Ga–Zn_Ga(-1)", "note": "The N is on or near a site of its own, 1.9 Å from the nearest part of the defect, and has 1 Al at 1.85 Å, 2 Ga at 1.91 to 1.92 Å and 1 Zn at 2.03 Å.", "r²SCAN": -0.98, "HSE06": -1.02, "PBEsol": -0.96}, {"member": "B_Ga–Zn_Ga(-1)", "note": "The N is on or near a site of its own, 1.6 Å from the nearest part of the defect, and has 1 B at 1.59 Å, 2 Ga at 1.96 to 1.97 Å and 1 Zn at 2.08 Å.", "r²SCAN": -0.63, "HSE06": -0.66, "PBEsol": -0.61}, {"member": "Ge_Ga–Zn_Ga(0)", "note": "The N is on or near a site of its own, 1.8 Å from the nearest part of the defect, and has 1 Ge at 1.85 Å, 2 Ga at 1.95 to 1.96 Å and 1 Zn at 2.07 Å. Another N's initial-state shift in r²SCAN is the other way, -0.53 eV against this one's +0.12.", "r²SCAN": 0.13, "HSE06": 0.13, "PBEsol": 0.12}, {"member": "In_Ga–Zn_Ga(-1)", "note": "The N is on or near a site of its own, 2.0 Å from the nearest part of the defect, and has 2 Ga at 1.89 Å, 1 Zn at 2.00 Å and 1 In at 2.08 Å.", "r²SCAN": -1.03, "HSE06": -1.05, "PBEsol": -0.98}, {"member": "Sc_Ga–Zn_Ga(-1)", "note": "The N is on or near a site of its own, 2.0 Å from the nearest part of the defect, and has 2 Ga at 1.90 Å, 1 Zn at 2.02 Å and 1 Sc at 2.03 Å.", "r²SCAN": -1.22, "HSE06": -1.26, "PBEsol": -1.18}, {"member": "Si_Ga–Zn_Ga(0)", "note": "The N is on or near a site of its own, 1.7 Å from the nearest part of the defect, and has 1 Si at 1.74 Å, 2 Ga at 1.96 to 1.97 Å and 1 Zn at 2.10 Å.", "r²SCAN": 0.05, "HSE06": 0.04, "PBEsol": 0.03}, {"member": "Sn_Ga–Zn_Ga(0)", "note": "The N is on or near a site of its own, 2.0 Å from the nearest part of the defect, and has 2 Ga at 1.93 Å, 1 Sn at 2.02 Å and 1 Zn at 2.04 Å. Another N's initial-state shift in r²SCAN is the other way, +0.44 eV against this one's -0.00.", "r²SCAN": -0.07, "HSE06": -0.06, "PBEsol": -0.07}], "agreement": {"margin": 0.1, "all methods": {"on_each_member's_sign": {"agree": 5, "disagree": 0, "too_close_to_tell": 2}, "on_each_pair's_order": {"agree": 18, "disagree": 0, "too_close_to_tell": 3}}, "HSE06 against r²SCAN": {"on_each_member's_sign": {"agree": 5, "disagree": 0, "too_close_to_tell": 2}, "on_each_pair's_order": {"agree": 18, "disagree": 0, "too_close_to_tell": 3}, "mean_difference": -0.0186, "mean_absolute_difference_as_percent_of_the_mean_size": 3.6, "mean_absolute_difference_in_changes_between_members_as_percent_of_their_mean_size": 3.5}, "PBEsol against r²SCAN": {"on_each_member's_sign": {"agree": 5, "disagree": 0, "too_close_to_tell": 2}, "on_each_pair's_order": {"agree": 18, "disagree": 0, "too_close_to_tell": 3}, "mean_difference": 0.0143, "mean_absolute_difference_as_percent_of_the_mean_size": 3.9, "mean_absolute_difference_in_changes_between_members_as_percent_of_their_mean_size": 4.6}}}]}